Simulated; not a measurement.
{"subject": "Diffusion of the Ni interstitial along the Σ3 (111)[1-10] symmetric tilt boundary of NiSi2 (fluorite)", "series": ["Interstitials diffusing along the Σ3 (111)[1-10] symmetric tilt boundary of NiSi2 (fluorite), in which the moving element changes", "Diffusion of the Ni interstitial along grain boundaries of NiSi2 (fluorite), in which the boundary changes"], "method": "Plane-wave PAW r²SCAN, at a cutoff of 480 eV, with no spin–orbit coupling, zero-point energy, tunnelling or entropy. The periodic cell has 210 sites and one defect, 10.1 Å from its images. Its size is fixed, as are the atoms at its second boundary, 16.4 Å away. The perfect crystal's cell has 96 sites, and meshes that are about as dense. A learned potential proposed the defect's forms and the hops between them, some of several atoms at once, within about 4.5 Å of the boundary. An optimiser of ours then relaxed on r²SCAN's forces the forms that might be lowest, and the forms and saddles of the lowest routes, aiming at 0.03 eV/Å, on 4 k-points and with a Gaussian smearing of 0.25 eV. Those runs had no spin. Each relaxed hop was traced from end to end, in steps that move no atom by more than about 1 Å, so a short one may have no points but its ends and its top. No frequencies were calculated. Each energy is a single point on 21 k-points, with a search for lower electronic states, extrapolated from a smearing of 0.15 eV. There the program solves a few k-points and interpolates to the rest, and the search's trials take a coarser mesh. The other methods are such single points on r²SCAN's deciding structures, on 21 k-points, scaled to their own volume of NiSi2: PBEsol (360 eV, lengths × 1.0007) and RPBE (360 eV, lengths × 1.0174). Lengths, charges and moments are r²SCAN's. A route is a chain of hops that carries the defect on without end, at least partly along the named direction, and its migration barrier is its highest point over that defect's lowest form. Forms with Ni on the other element's site, beside an extra atom of that, were sought too, and a barrier counts from one if it's lowest. Hops to them weren't sought systematically, though any that turned up count, and that atom wasn't followed away. The clean boundary has the crystal's composition, and a strongly bound defect may mean that a real one doesn't. Each migration barrier counts from the lowest state in its own cell, so where the boundary binds the mover it can have a higher one than the crystal and still carry more.", "known_errors": "In random cases without a gap, a second search, twice as hard and on another potential, changed the easiest direction's value by 0.03 eV on average (2% of the mean value), and by over 0.1 eV in 4 of 32, and the other direction's by 0.02 eV on average (1% of the mean value), and by over 0.1 eV in 3 of 32. In tests, mostly of metals' grain boundaries, a new search in a cell of about twice the area changed the easiest direction's value by 0.15 eV on average (8% of the mean value), and by over 0.1 eV in 7 of 12, and the other direction's by 0.13 eV on average (6% of the mean value), and by over 0.1 eV in 3 of 11. One ordered boundary or interface at 0 K isn't a real one, which is more disordered and has many routes. ", "lab_check": "Too few measurements could be compared to pass or fail our migration barriers in conducting compounds. The mean error of r²SCAN was 1.56 eV for 3 loosely measured activation energies of guests in films of TiN (205% of their size, with all of ours too high). Such measurements disagree widely, and a film may have open gaps between its grains.", "clean_boundary": {"method": "r²SCAN", "crystal": "fluorite", "sigma": 3, "disorientation_deg": 60.0, "energy_J_m2": 0.639, "excess_volume_A": 0.82, "work_of_separation_J_m2": 1.59, "roomiest_hole_radius_A": 2.51, "roomiest_hole_radius_in_the_bulk_A": 2.33, "repeat_in_coincidence_cells": 1, "found_by": "A search of 7,980 trials on interatomic potentials, ranked by the learned PET-MAD, varied the grains' slide, the boundary's number of atoms and its repeat, at the crystal's composition. r²SCAN relaxed the lowest candidates, and this is the lowest of those that ended soundly, or the simplest that ties with it."}, "doubts": ["Some of these results are doubtful; see the notes after them."], "in_the_perfect_crystal": [{"defect": "the Ni interstitial", "searched": {"PET-MAD": {"starts": 144, "forms": 6, "paths": 185}, "r²SCAN": {"forms": 6, "paths": 1}}, "forms": [{"form": "A", "atoms_between_sites": ["Ni"], "Ni_atom_farthest_off_a_site": {"neighbours_A": {"Si": [2.4, 2.4, 2.41, 2.41, 2.41, 2.41, 2.42, 2.42], "Ni": [2.71, 2.71, 2.71, 2.71, 2.72, 2.73]}, "next_atom_beyond_those_A": 4.46, "Voronoi_volume_A3": 10.6, "from_the_nearest_Ni_site_A": 2.68, "Bader_charge_e": -0.13}, "host_atoms_well_off_their_sites": 1, "over_the_lowest_form_eV": {"r²SCAN": 0.0}}, {"form": "B", "antisites": ["Ni on Si"], "atoms_between_sites": ["Si"], "Ni_atom_farthest_off_a_site": {"neighbours_A": {"Si": [2.14, 2.35, 2.35, 2.35], "Ni": [2.31, 2.56, 2.56, 2.56]}, "next_atom_beyond_those_A": 3.06, "Voronoi_volume_A3": 12.9, "from_the_nearest_Ni_site_A": 1.98, "Bader_charge_e": -0.4}, "host_atoms_well_off_their_sites": 2, "over_the_lowest_form_eV": {"r²SCAN": 1.45}}, {"form": "C", "antisites": ["Ni on Si", "Si on Ni"], "atoms_between_sites": ["Ni"], "Ni_atom_farthest_off_a_site": {"neighbours_A": {"Si": [2.28, 2.28, 2.29, 2.3, 2.49, 2.5, 2.57], "Ni": [2.48, 2.54, 2.69, 2.7, 2.78, 2.79]}, "next_atom_beyond_those_A": 3.15, "Voronoi_volume_A3": 10.5, "from_the_nearest_Ni_site_A": 2.4, "Bader_charge_e": -0.3}, "host_atoms_well_off_their_sites": 3, "over_the_lowest_form_eV": {"r²SCAN": 1.47}}, {"form": "D", "antisites": ["Ni on Si", "Si on Ni"], "atoms_between_sites": ["Ni"], "Ni_atom_farthest_off_a_site": {"neighbours_A": {"Si": [2.16, 2.27, 2.28, 2.31, 2.47, 2.67, 2.68, 2.76], "Ni": [2.43, 2.56, 2.57]}, "next_atom_beyond_those_A": 3.03, "Voronoi_volume_A3": 10.6, "from_the_nearest_Ni_site_A": 2.25, "Bader_charge_e": -0.47}, "host_atoms_well_off_their_sites": 3, "over_the_lowest_form_eV": {"r²SCAN": 1.68}}, {"form": "E", "antisites": ["Ni on Si", "Ni on Si", "Si on Ni"], "atoms_between_sites": ["Si"], "Ni_atom_farthest_off_a_site": {"neighbours_A": {"Si": [2.25, 2.52, 2.52, 2.65, 2.65, 2.66, 2.68], "Ni": [2.5, 2.51, 2.51]}, "next_atom_beyond_those_A": 3.42, "Voronoi_volume_A3": 13.8, "from_the_nearest_Ni_site_A": 2.27, "Bader_charge_e": -0.13}, "host_atoms_well_off_their_sites": 4, "over_the_lowest_form_eV": {"r²SCAN": 3.0}}, {"form": "F", "atoms_between_sites": ["Ni", "Ni"], "Ni_atom_farthest_off_a_site": {"neighbours_A": {"Si": [2.37, 2.37, 2.39, 2.39, 2.41, 2.41, 2.42, 2.43], "Ni": [2.66, 2.68, 2.7, 2.72, 2.75]}, "next_atom_beyond_those_A": 3.82, "Voronoi_volume_A3": 10.6, "from_the_nearest_Ni_site_A": 2.68, "Bader_charge_e": -0.23}, "host_atoms_well_off_their_sites": 2, "over_the_lowest_form_eV": {"r²SCAN": 3.05}}], "main_hops": [{"hop": 1, "between_forms": ["A", "B"], "atoms_that_move_A": [["Ni", 2.24], ["Si", 1.77]], "Ni_at_the_top": {"neighbours_A": {"Si": [2.15, 2.24, 2.24, 2.37], "Ni": [2.35, 2.4, 2.41]}, "next_atom_beyond_those_A": 3.03, "Voronoi_volume_A3": 12.7, "Bader_charge_e": -0.51}, "top_over_its_two_ends_eV": {"r²SCAN": [1.69, 0.24]}, "top_over_the_lowest_form_eV": {"r²SCAN": 1.69}}], "lowest_route_in_any_direction": {"hops_in_a_repeat": 2, "repeat_A": 3.8, "highest_hop": 1, "migration_barrier_eV": {"r²SCAN": 1.69, "PBEsol": 1.6, "RPBE": 1.4}}}], "at_the_boundary": [{"defect": "the Ni interstitial", "searched": {"PET-MAD": {"starts": 165, "forms": 10, "paths": 350}, "r²SCAN": {"forms": 7, "paths": 2, "further_tops_looked_at": 1}}, "forms": [{"form": "A", "atoms_between_sites": ["Ni"], "Ni_atom_farthest_off_a_site": {"height_A": 0.0, "neighbours_A": {"Ni": [2.29, 2.29], "Si": [2.45, 2.45, 2.45, 2.45, 2.46, 2.46]}, "next_atom_beyond_those_A": 3.54, "Voronoi_volume_A3": 14.3, "from_the_nearest_Ni_site_A": 2.08, "Bader_charge_e": -0.22}, "host_atoms_well_off_their_sites": 1, "over_the_lowest_form_eV": {"r²SCAN": 0.0}}, {"form": "B", "atoms_between_sites": ["Ni"], "Ni_atom_farthest_off_a_site": {"height_A": 0.61, "neighbours_A": {"Si": [2.27, 2.34, 2.34, 2.34, 2.86, 2.86, 2.87], "Ni": [2.62, 2.62, 2.62]}, "next_atom_beyond_those_A": 3.34, "Voronoi_volume_A3": 14.1, "from_the_nearest_Ni_site_A": 2.64, "Bader_charge_e": -0.12}, "host_atoms_well_off_their_sites": 1, "over_the_lowest_form_eV": {"r²SCAN": 0.56}}, {"form": "C", "antisites": ["Ni on Si"], "atoms_between_sites": ["Si"], "Ni_atom_farthest_off_a_site": {"height_A": 1.26, "neighbours_A": {"Si": [2.21, 2.3, 2.49, 2.5, 2.5], "Ni": [2.47, 2.47, 2.49]}, "next_atom_beyond_those_A": 3.77, "Voronoi_volume_A3": 14.2, "from_the_nearest_Ni_site_A": 2.27, "Bader_charge_e": -0.3}, "host_atoms_well_off_their_sites": 2, "over_the_lowest_form_eV": {"r²SCAN": 0.79}}, {"form": "D", "antisites": ["Ni on Si"], "atoms_between_sites": ["Si", "Si"], "Ni_atom_farthest_off_a_site": {"height_A": 1.48, "neighbours_A": {"Si": [2.18, 2.19, 2.43, 2.43, 2.44], "Ni": [2.43, 2.43, 2.43]}, "next_atom_beyond_those_A": 3.6, "Voronoi_volume_A3": 13.5, "from_the_nearest_Ni_site_A": 2.26, "Bader_charge_e": -0.48}, "host_atoms_well_off_their_sites": 3, "over_the_lowest_form_eV": {"r²SCAN": 0.98}}, {"form": "E", "atoms_between_sites": ["Ni"], "Ni_atom_farthest_off_a_site": {"height_A": 3.66, "neighbours_A": {"Si": [2.31, 2.39, 2.4, 2.4, 2.51, 2.52, 2.52, 2.57], "Ni": [2.63, 2.63, 2.63, 2.7, 2.7, 2.71]}, "next_atom_beyond_those_A": 4.35, "Voronoi_volume_A3": 10.8, "from_the_nearest_Ni_site_A": 2.63, "Bader_charge_e": -0.13}, "host_atoms_well_off_their_sites": 1, "over_the_lowest_form_eV": {"r²SCAN": 1.0}}, {"form": "F", "atoms_between_sites": ["Ni", "Si"], "Ni_atom_farthest_off_a_site": {"height_A": 0.0, "neighbours_A": {"Si": [2.3, 2.32, 2.35, 2.37], "Ni": [2.31, 2.36]}, "next_atom_beyond_those_A": 2.86, "Voronoi_volume_A3": 14.4, "from_the_nearest_Ni_site_A": 2.15, "Bader_charge_e": -0.29}, "host_atoms_well_off_their_sites": 2, "over_the_lowest_form_eV": {"r²SCAN": 1.37}}, {"form": "G", "atoms_between_sites": ["Ni", "Si", "Si"], "Ni_atom_farthest_off_a_site": {"height_A": 0.0, "neighbours_A": {"Ni": [2.31, 2.31], "Si": [2.37, 2.38, 2.63, 2.63, 2.68, 2.68]}, "next_atom_beyond_those_A": 3.37, "Voronoi_volume_A3": 14.1, "from_the_nearest_Ni_site_A": 2.13, "Bader_charge_e": -0.19}, "host_atoms_well_off_their_sites": 3, "over_the_lowest_form_eV": {"r²SCAN": 1.46}}], "main_hops": [{"hop": 1, "between_forms": ["A", "B"], "atoms_that_move_A": [["Ni", 2.28]], "Ni_at_the_top": {"height_A": 0.02, "neighbours_A": {"Si": [2.32, 2.33, 2.33, 2.34, 2.79, 2.85], "Ni": [2.52, 2.53]}, "next_atom_beyond_those_A": 3.19, "Voronoi_volume_A3": 14.7, "Bader_charge_e": -0.1}, "top_over_its_two_ends_eV": {"r²SCAN": [0.71, 0.15]}, "top_over_the_lowest_form_eV": {"r²SCAN": 0.71}}], "lowest_route_along_[1-10]": {"hops_in_a_repeat": 2, "repeat_A": {"[1-10]": 1.9, "[11-2]": 3.3}, "highest_hop": 1, "migration_barrier_eV": {"r²SCAN": 0.71, "PBEsol": 0.68, "RPBE": 0.6}}, "lowest_route_along_[11-2]": {"hops_in_a_repeat": 2, "repeat_A": {"[1-10]": 1.9, "[11-2]": 3.3}, "highest_hop": 1, "migration_barrier_eV": {"r²SCAN": 0.71, "PBEsol": 0.68, "RPBE": 0.6}}}], "result": {"in the perfect crystal": {"migration_barrier_eV": {"r²SCAN": 1.69, "PBEsol": 1.6, "RPBE": 1.4}}, "along [1-10]": {"migration_barrier_eV": {"r²SCAN": 0.71, "PBEsol": 0.68, "RPBE": 0.6}}, "along [11-2]": {"migration_barrier_eV": {"r²SCAN": 0.71, "PBEsol": 0.68, "RPBE": 0.6}}, "segregation_energy_eV_negative_if_bound": {"r²SCAN": -1.52, "PBEsol": -1.43, "RPBE": -1.38}, "easiest_top_over_the_lowest_state_in_the_perfect_crystal_eV": {"r²SCAN": -0.8, "PBEsol": -0.75, "RPBE": -0.77}, "easiest_direction_less_the_perfect_crystal_eV": {"r²SCAN": -0.98, "PBEsol": -0.92, "RPBE": -0.8}, "agreement": "The methods agree on the sign. In r²SCAN, PBEsol and RPBE the migration barrier is lower along the boundary. They span 0.18 eV, or 18% of the largest.", "with_the_segregation_energy_counted": {"about": "That difference plus the segregation energy is the change in the activation energy of the flux that this defect carries, while it's dilute and in equilibrium with the perfect crystal. A strongly bound one soon fills its sites, and then gains less. Another defect may carry more.", "easiest_direction_less_the_perfect_crystal_eV": {"r²SCAN": -2.5, "PBEsol": -2.35, "RPBE": -2.18}, "agreement": "The methods agree on the sign. In r²SCAN, PBEsol and RPBE that flux has a lower activation energy along the boundary. They span 0.32 eV, or 13% of the largest."}, "log10_rates": {"about": "The common logarithm of (kT/h) exp(−E/kT), per second, with that migration barrier as E. The prefactor is assumed, and entropies and correlation are left out, so it may be off by a few powers of ten. It's for a defect that is already there.", "at_100_C": {"easiest direction": {"r²SCAN": 3.3, "PBEsol": 3.7, "RPBE": 4.8, "spread": 1.5}, "perfect crystal": {"r²SCAN": -9.9, "PBEsol": -8.7, "RPBE": -6.0, "spread": 3.9}}, "at_400_C": {"easiest direction": {"r²SCAN": 7.8, "PBEsol": 8.1, "RPBE": 8.7, "spread": 0.9}, "perfect crystal": {"r²SCAN": 0.5, "PBEsol": 1.2, "RPBE": 2.7, "spread": 2.2}}}}, "structures": {"of": "the Ni interstitial, at the boundary, relaxed in r²SCAN", "cell_A": [[9.5214, -3.2983, 0.0], [7.6171, 6.5966, 0.0], [0.0, 0.0, 32.7343]], "boundary_at_z_A": 16.37, "symbols": "Si Si Si Si Si Si Si Si Si Si Si Si Si Si Si Si Si Si Si Si Si Si Si Si Si Si Si Si Si Si Si Si Si Si Si Si Si Si Si Si Si Si Si Si Si Si Si Si Si Si Si Si Si Si Si Si Si Si Si Si Si Si Si Si Si Si Si Si Si Si Si Si Si Si Si Si Si Si Si Si Si Si Si Si Si Si Si Si Si Si Si Si Si Si Si Si Si Si Si Si Si Si Si Si Si Si Si Si Si Si Si Si Si Si Si Si Si Si Si Si Si Si Si Si Si Si Si Si Si Si Si Si Si Si Si Si Si Si Si Si Ni Ni Ni Ni Ni Ni Ni Ni Ni Ni Ni Ni Ni Ni Ni Ni Ni Ni Ni Ni Ni Ni Ni Ni Ni Ni Ni Ni Ni Ni Ni Ni Ni Ni Ni Ni Ni Ni Ni Ni Ni Ni Ni Ni Ni Ni Ni Ni Ni Ni Ni Ni Ni Ni Ni Ni Ni Ni Ni Ni Ni Ni Ni Ni Ni Ni Ni Ni Ni Ni Ni", "lowest_form_A": [[1.9, 0.0, 1.2], [1.9, 0.0, 31.53], [5.71, 0.0, 1.2], [5.71, 0.0, 31.53], [7.62, 3.3, 1.2], [7.62, 3.3, 31.53], [9.52, 0.0, 1.2], [9.52, 0.0, 31.53], [11.43, 3.3, 1.2], [11.43, 3.3, 31.53], [13.33, -0.0, 1.2], [13.33, -0.0, 31.53], [15.23, 3.3, 1.2], [15.23, 3.3, 31.53], [3.81, 1.1, 2.64], [1.9, 2.2, 4.3], [1.9, -0.0, 5.81], [3.8, 1.1, 7.39], [1.91, 2.2, 8.9], [1.91, -0.01, 10.5], [3.8, 1.09, 12.04], [1.93, 2.2, 13.61], [1.84, 0.03, 15.14], [1.84, 0.03, 17.6], [1.93, 2.2, 19.13], [3.81, 1.09, 20.69], [1.92, -0.01, 22.24], [1.91, 2.2, 23.83], [3.8, 1.1, 25.34], [1.9, -0.0, 26.92], [1.9, 2.2, 28.44], [3.81, 1.1, 30.09], [7.62, 1.1, 2.64], [5.71, 2.2, 4.3], [5.71, 0.0, 5.81], [7.61, 1.09, 7.39], [5.71, 2.19, 8.94], [5.7, 0.0, 10.5], [7.62, 1.09, 12.04], [5.71, 2.19, 13.72], [5.72, -0.02, 15.16], [5.72, -0.02, 17.58], [5.71, 2.19, 19.02], [7.62, 1.09, 20.69], [5.7, 0.0, 22.23], [5.71, 2.19, 23.8], [7.61, 1.09, 25.34], [5.71, -0.0, 26.93], [5.71, 2.2, 28.44], [7.62, 1.1, 30.09], [9.52, 4.4, 2.65], [7.62, 5.5, 4.3], [7.62, 3.29, 5.81], [9.52, 4.39, 7.4], [7.62, 5.48, 8.9], [7.61, 3.28, 10.5], [9.52, 4.39, 12.04], [7.61, 5.46, 13.61], [7.62, 3.3, 15.16], [7.62, 3.3, 17.58], [7.61, 5.46, 19.13], [9.52, 4.39, 20.69], [7.62, 3.28, 22.23], [7.62, 5.48, 23.83], [9.52, 4.39, 25.34], [7.61, 3.29, 26.93], [7.62, 5.5, 28.44], [9.52, 4.4, 30.09], [11.43, 1.1, 2.65], [9.52, 2.2, 4.3], [9.52, 0.0, 5.81], [11.43, 1.1, 7.4], [9.52, 2.2, 8.93], [9.52, 0.01, 10.5], [11.42, 1.09, 12.04], [9.51, 2.2, 13.7], [9.52, -0.08, 15.14], [9.52, -0.08, 17.6], [9.52, 2.2, 19.04], [11.43, 1.09, 20.69], [9.52, 0.01, 22.24], [9.52, 2.2, 23.8], [11.43, 1.1, 25.34], [9.52, -0.0, 26.92], [9.52, 2.19, 28.44], [11.42, 1.1, 30.09], [13.33, 4.4, 2.65], [11.42, 5.5, 4.3], [11.42, 3.3, 5.82], [13.32, 4.4, 7.4], [11.42, 5.49, 8.93], [11.42, 3.29, 10.52], [13.33, 4.39, 12.04], [11.43, 5.48, 13.7], [11.42, 3.29, 15.16], [11.42, 3.29, 17.58], [11.44, 5.48, 19.04], [13.33, 4.39, 20.69], [11.42, 3.29, 22.22], [11.43, 5.49, 23.8], [13.32, 4.4, 25.34], [11.42, 3.3, 26.92], [11.42, 5.49, 28.44], [13.33, 4.4, 30.09], [15.24, 1.1, 2.64], [13.33, 2.2, 4.3], [13.33, 0.0, 5.81], [15.24, 1.1, 7.39], [13.33, 2.19, 8.93], [13.34, 0.0, 10.5], [15.23, 1.1, 12.04], [13.32, 2.18, 13.7], [13.32, -0.01, 15.16], [13.32, -0.01, 17.58], [13.32, 2.18, 19.04], [15.24, 1.1, 20.69], [13.34, 0.0, 22.23], [13.33, 2.19, 23.8], [15.24, 1.1, 25.35], [13.33, -0.0, 26.93], [13.33, 2.2, 28.44], [15.23, 1.1, 30.09], [17.14, 4.4, 2.65], [15.23, 5.49, 4.3], [15.23, 3.3, 5.81], [17.14, 4.39, 7.4], [15.22, 5.5, 8.9], [15.22, 3.29, 10.5], [17.14, 4.39, 11.91], [15.21, 5.5, 13.61], [15.3, 3.33, 15.14], [15.3, 3.32, 17.6], [15.21, 5.5, 19.13], [17.14, 4.39, 20.83], [15.22, 3.29, 22.24], [15.22, 5.5, 23.83], [17.14, 4.39, 25.34], [15.23, 3.29, 26.92], [15.23, 5.49, 28.44], [17.14, 4.4, 30.09], [1.9, 2.2, 2.07], [3.81, 1.1, 5.09], [1.9, -0.01, 8.15], [1.92, 2.2, 11.19], [3.79, 1.09, 14.28], [3.79, 1.09, 18.45], [1.92, 2.2, 21.54], [1.91, -0.01, 24.58], [3.8, 1.1, 27.65], [1.9, 2.2, 30.66], [5.71, 2.2, 2.07], [7.62, 1.1, 5.09], [5.7, 0.0, 8.15], [5.71, 2.19, 11.25], [7.62, 1.08, 14.28], [7.62, 1.08, 18.45], [5.71, 2.19, 21.48], [5.7, 0.0, 24.58], [7.61, 1.1, 27.65], [5.71, 2.2, 30.67], [7.62, 5.5, 2.07], [9.52, 4.39, 5.1], [7.61, 3.28, 8.15], [7.61, 5.47, 11.19], [9.52, 4.41, 14.28], [9.52, 4.41, 18.45], [7.62, 5.47, 21.54], [7.62, 3.28, 24.58], [9.52, 4.39, 27.64], [7.62, 5.5, 30.66], [9.52, 2.2, 2.07], [11.43, 1.1, 5.1], [9.52, 0.0, 8.15], [9.52, 2.2, 11.24], [11.41, 1.08, 14.28], [11.41, 1.08, 18.45], [9.52, 2.2, 21.49], [9.52, 0.0, 24.58], [11.42, 1.1, 27.64], [9.52, 2.2, 30.66], [11.43, 5.5, 2.07], [13.33, 4.4, 5.1], [11.42, 3.29, 8.17], [11.42, 5.49, 11.24], [13.35, 4.38, 14.28], [13.35, 4.38, 18.45], [11.43, 5.49, 21.5], [11.42, 3.29, 24.57], [13.33, 4.4, 27.64], [11.42, 5.5, 30.66], [13.33, 2.2, 2.07], [15.24, 1.1, 5.09], [13.34, 0.0, 8.15], [13.32, 2.19, 11.24], [15.24, 1.1, 14.28], [15.24, 1.1, 18.45], [13.33, 2.19, 21.5], [13.34, 0.0, 24.58], [15.23, 1.1, 27.65], [13.33, 2.2, 30.66], [15.23, 5.5, 2.07], [17.14, 4.4, 5.1], [15.23, 3.29, 8.15], [15.21, 5.5, 11.19], [17.13, 4.39, 14.08], [17.14, 4.39, 18.66], [15.22, 5.5, 21.54], [15.23, 3.29, 24.58], [17.14, 4.39, 27.64], [15.23, 5.5, 30.66], [0.0, 1.1, 16.37]], "top_of_the_easiest_route_A": [[1.9, 0.0, 1.2], [1.9, 0.0, 31.53], [5.71, 0.0, 1.2], [5.71, 0.0, 31.53], [7.62, 3.3, 1.2], [7.62, 3.3, 31.53], [9.52, 0.0, 1.2], [9.52, 0.0, 31.53], [11.43, 3.3, 1.2], [11.43, 3.3, 31.53], [13.33, 0.0, 1.2], [13.33, 0.0, 31.53], [15.23, 3.3, 1.2], [15.23, 3.3, 31.53], [3.81, 1.1, 2.66], [1.91, 2.19, 4.31], [1.91, -0.0, 5.82], [3.82, 1.09, 7.41], [1.91, 2.19, 8.93], [1.91, -0.01, 10.52], [3.81, 1.09, 12.04], [1.91, 2.18, 13.65], [1.91, -0.06, 15.13], [1.89, -0.08, 17.61], [1.89, 2.17, 19.07], [3.79, 1.08, 20.69], [1.89, -0.02, 22.22], [1.9, 2.18, 23.81], [3.8, 1.08, 25.32], [1.9, -0.01, 26.91], [1.9, 2.19, 28.43], [3.81, 1.1, 30.08], [7.62, 1.1, 2.66], [5.71, 2.2, 4.31], [5.72, -0.0, 5.83], [7.62, 1.1, 7.41], [5.72, 2.19, 8.95], [5.72, -0.01, 10.53], [7.62, 1.08, 12.06], [5.71, 2.18, 13.71], [5.7, -0.02, 15.17], [5.68, -0.03, 17.57], [5.68, 2.16, 19.02], [7.6, 1.08, 20.68], [5.7, -0.02, 22.21], [5.7, 2.18, 23.78], [7.6, 1.09, 25.32], [5.7, -0.01, 26.9], [5.7, 2.19, 28.43], [7.62, 1.1, 30.08], [9.52, 4.4, 2.65], [7.62, 5.5, 4.31], [7.62, 3.3, 5.83], [9.52, 4.39, 7.41], [7.62, 5.5, 8.95], [7.62, 3.29, 10.53], [9.52, 4.39, 12.06], [7.61, 5.48, 13.69], [7.61, 3.28, 15.17], [7.59, 3.27, 17.57], [7.59, 5.46, 19.05], [9.51, 4.38, 20.68], [7.61, 3.28, 22.2], [7.61, 5.48, 23.79], [9.51, 4.38, 25.32], [7.61, 3.29, 26.9], [7.61, 5.49, 28.43], [9.52, 4.4, 30.08], [11.43, 1.1, 2.66], [9.52, 2.19, 4.31], [9.52, -0.0, 5.83], [11.43, 1.09, 7.41], [9.53, 2.19, 8.95], [9.52, -0.0, 10.52], [11.43, 1.09, 12.04], [9.52, 2.19, 13.7], [9.49, 0.01, 15.13], [9.46, -0.0, 17.61], [9.5, 2.17, 19.04], [11.41, 1.08, 20.69], [9.51, -0.02, 22.22], [9.51, 2.18, 23.79], [11.42, 1.08, 25.32], [9.51, -0.01, 26.91], [9.51, 2.19, 28.43], [11.42, 1.1, 30.08], [13.33, 4.4, 2.66], [11.43, 5.49, 4.31], [11.43, 3.3, 5.83], [13.33, 4.39, 7.41], [11.43, 5.49, 8.94], [11.43, 3.29, 10.53], [13.33, 4.39, 12.05], [11.43, 5.47, 13.69], [11.42, 3.27, 15.17], [11.4, 3.26, 17.57], [11.41, 5.46, 19.05], [13.32, 4.38, 20.69], [11.41, 3.28, 22.21], [11.42, 5.48, 23.79], [13.32, 4.38, 25.32], [11.42, 3.29, 26.9], [11.42, 5.49, 28.43], [13.33, 4.4, 30.08], [15.24, 1.1, 2.65], [13.33, 2.2, 4.31], [13.34, -0.0, 5.83], [15.24, 1.1, 7.41], [13.34, 2.19, 8.94], [13.34, -0.01, 10.52], [15.24, 1.09, 12.05], [13.33, 2.18, 13.7], [13.34, -0.01, 15.16], [13.32, -0.02, 17.57], [13.3, 2.16, 19.03], [15.22, 1.08, 20.69], [13.32, -0.02, 22.21], [13.32, 2.18, 23.79], [15.22, 1.09, 25.32], [13.32, -0.01, 26.91], [13.32, 2.19, 28.43], [15.23, 1.1, 30.08], [17.14, 4.4, 2.65], [15.24, 5.5, 4.31], [15.24, 3.3, 5.83], [17.14, 4.39, 7.41], [15.24, 5.49, 8.95], [15.24, 3.29, 10.52], [17.15, 4.39, 12.06], [15.22, 5.47, 13.69], [15.22, 3.27, 15.16], [15.2, 3.26, 17.57], [15.2, 5.46, 19.05], [17.14, 4.38, 20.69], [15.22, 3.28, 22.21], [15.23, 5.48, 23.79], [17.13, 4.38, 25.32], [15.22, 3.29, 26.91], [15.22, 5.49, 28.43], [17.14, 4.4, 30.08], [1.9, 2.2, 2.08], [3.81, 1.1, 5.11], [1.91, -0.01, 8.17], [1.91, 2.19, 11.22], [3.8, 1.08, 14.28], [3.77, 1.06, 18.45], [1.89, 2.18, 21.51], [1.89, -0.02, 24.57], [3.8, 1.09, 27.63], [1.9, 2.2, 30.65], [5.71, 2.2, 2.08], [7.62, 1.1, 5.11], [5.72, -0.01, 8.18], [5.72, 2.19, 11.26], [7.61, 1.08, 14.3], [7.59, 1.06, 18.44], [5.7, 2.18, 21.47], [5.7, -0.01, 24.55], [7.61, 1.09, 27.63], [5.71, 2.2, 30.66], [7.62, 5.5, 2.08], [9.52, 4.39, 5.11], [7.62, 3.3, 8.18], [7.63, 5.5, 11.25], [9.52, 4.38, 14.3], [9.5, 4.36, 18.45], [7.61, 5.48, 21.49], [7.61, 3.28, 24.55], [9.51, 4.38, 27.63], [7.62, 5.5, 30.66], [9.52, 2.2, 2.08], [11.43, 1.1, 5.11], [9.52, -0.0, 8.17], [9.52, 2.19, 11.26], [11.42, 1.08, 14.28], [11.4, 1.06, 18.45], [9.51, 2.18, 21.48], [9.51, -0.01, 24.56], [11.42, 1.09, 27.63], [9.52, 2.2, 30.66], [11.43, 5.5, 2.08], [13.33, 4.4, 5.11], [11.43, 3.29, 8.18], [11.43, 5.49, 11.25], [13.32, 4.38, 14.28], [13.3, 4.36, 18.46], [11.41, 5.48, 21.49], [11.42, 3.28, 24.55], [13.32, 4.39, 27.63], [11.42, 5.5, 30.66], [13.33, 2.2, 2.08], [15.24, 1.1, 5.11], [13.34, -0.01, 8.18], [13.34, 2.19, 11.25], [15.24, 1.08, 14.28], [15.21, 1.07, 18.46], [13.32, 2.18, 21.48], [13.32, -0.01, 24.56], [15.23, 1.09, 27.63], [13.33, 2.2, 30.66], [15.23, 5.5, 2.08], [17.14, 4.4, 5.11], [15.24, 3.29, 8.18], [15.25, 5.48, 11.26], [17.14, 4.38, 14.29], [17.11, 4.36, 18.46], [15.23, 5.48, 21.48], [15.22, 3.28, 24.56], [17.13, 4.39, 27.63], [15.23, 5.5, 30.66], [1.23, 1.79, 16.39]]}, "notes_on_the_results": {"doubts": ["For the Ni interstitial, in the perfect crystal: its route in any direction passes a form with an atom on another element's site, and such routes weren't sought systematically."]}, "run_times": ["search for forms and paths on the learned potential PET-MAD (211 atoms): 5,232 s on 16 vCPUs (AMD EPYC).", "r²SCAN relaxations of forms, paths and saddles in the DFT code, 7 runs (211 atoms): 280 to 1,483 s each on 16 vCPUs (AMD EPYC, Intel Xeon).", "search for forms and paths on the learned potential PET-MAD, 6 runs (97 to 211 atoms): 3 to 3,344 s each on 8 vCPUs (AMD EPYC).", "r²SCAN single point, with a search for lower electronic states, in the DFT code, 9 runs (210 to 211 atoms): 56 to 74 s each on one H200.", "PBEsol stresses of the perfect crystal, for its lattice, in the DFT code (3 atoms): 6 s on 16 vCPUs (AMD EPYC).", "PBEsol single point, with a search for lower electronic states, in the DFT code, 3 runs (210 to 211 atoms): 29 to 40 s each on one H200.", "RPBE stresses of the perfect crystal, for its lattice, in the DFT code (3 atoms): 6 s on 16 vCPUs (AMD EPYC).", "RPBE single point, with a search for lower electronic states, in the DFT code, 3 runs (210 to 211 atoms): 25 to 27 s each on one H200.", "r²SCAN relaxations of forms, paths and saddles in the DFT code, 5 runs (97 atoms): 223 to 410 s each on 8 vCPUs (AMD EPYC).", "r²SCAN single point, with a search for lower electronic states, in the DFT code, 8 runs (96 to 97 atoms): 339 to 528 s each on 8 vCPUs (AMD EPYC).", "PBEsol single point, with a search for lower electronic states, in the DFT code, 3 runs (96 to 97 atoms): 146 to 212 s each on 8 vCPUs (AMD EPYC, Intel Xeon).", "RPBE single point, with a search for lower electronic states, in the DFT code, 3 runs (96 to 97 atoms): 197 to 233 s each on 8 vCPUs (AMD EPYC)."]}